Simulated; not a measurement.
{"formula": "FrLiCdTe2", "space_group": "I-4m2", "property": "band gap", "method": {"name": "HSE06, without phonons or spin–orbit coupling, but for the values that name the coupling", "program": "dft", "known_error": "In our tests on 150 semiconductors to which it gave 1 to 4 eV, HSE06 missed the measured gap by 0.3 eV on average, and was up to about 1 eV too narrow in ionic ones."}, "notes": ["The change that spin–orbit coupling makes to the gap is from HSE06 made self-consistent with it.", "In our tests on 16 gaps under 4 eV, HSE06 with the coupling was 0.2 eV narrower than measured on average, and it can be 1 eV narrower in an ionic crystal.", "The remaining notes are on the crystal's structure and ground state.", "Nearly all the compounds of Fr from which the hull is built are copies of like elements' compounds, so a missing competing phase is likelier than usual."], "values": {"band_gap_eV": 2.26, "gap_type": "direct", "valence_top_at": "Γ", "conduction_bottom_at": "Γ", "least_direct_gap_eV": 2.26, "band_gap_with_spin_orbit_eV": 1.94, "least_direct_gap_with_spin_orbit_eV": 1.94}, "structure": {"cell": {"a": 4.649, "c": 15.787}, "sites": [["Fr", "2a", 0, 0, 0], ["Li", "2c", 0, 0.5, 0.25], ["Cd", "2d", 0, 0.5, 0.75], ["Te", "4e", 0, 0, 0.3551]], "relaxed_in": "r²SCAN+rVV10", "starting_structure": "a guess, made by putting other elements into another crystal's structure, with its cell estimated from like compounds, by learned potentials and a fit to DFT's volumes"}, "ground_state": {"method": "r²SCAN+rVV10", "program": "dft", "energy_above_hull_meV_per_atom": 0, "band_gap_eV": 1.93, "band_gap_with_spin_orbit_eV": 1.65, "magnetic_order": "none"}, "run_times": {"this_property": ["HSE06 single point with band energies (5 atoms, 75 k-points, bands at 2 k-points): 19 s on 16 vCPUs (Intel Xeon).", "HSE06 single point (5 atoms, 32 k-points): 5 s on 16 vCPUs (Intel Xeon).", "HSE06+SOC single point (5 atoms, 32 k-points): 2.6 min on 16 vCPUs (Intel Xeon).", "Together these used 48 vCPU-minutes."]}}